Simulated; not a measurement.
{"series": "Wet etching by F⁻ with NH₄⁺, with 3 further water molecules: Si–H on cages cut from silicon", "what_changes": "the site", "about": "These values are gathered from the members' own records, and the series may have further members that aren't given here. A pair of members is compared in the methods that have both. The methods disagree on it if two put it in opposite orders, each by more than any stated margin, and it's otherwise too close to tell if one is within that margin. Signs are counted likewise. A percentage is null where the mean size is within the margin. Agreement between methods doesn't show that they're right.", "quantities": [{"quantity": "the free-energy barrier at 25 °C, in kJ/mol, as the largest rise from the separate reactants, their complex or an intermediate", "methods_and_checks": ["Each cluster is a free molecule, whose name gives the bond that breaks after a dash, or as atoms 1 and 2 of its SMILES, and one step's rate isn't a film's etch rate. The functionals' values are def2-TZVPD single points by PySCF 2.15.1, in SMD water unless another continuum is named, on B3LYP-D4's structures, which a learned potential proposed, and with B3LYP-D4's vibrations. Any CCSD(T) is Psi4 1.11's DLPNO, with MP2's correction to the basis limit and ωB97M-V's solvation. The separate reactants are the cluster alone, and the etchant with its waters, each at 1 mol/L but for water, which is pure. Every method's barrier is along the path whose top is the lowest found by ωB97M-V, though it may start from a minimum beside that path, and every method's highest free energy is on that same path, which needn't be the lowest by the other methods. These calculations missed their check against measurements. ωB97M-V's barriers are 13 kJ/mol (17%) off on average for molecules in water, and order 49 of 53 clearly different pairs rightly, but its differences are about as far off as the measured ones are large. Against films' etch rates it's 27 kJ/mol (30%) off for Si, Ge and their compounds, and 44 (54%) too low for metals' oxides. It orders only 24 of 35 clear pairs of films rightly, and wrongly makes nitride faster than silica in dilute HF, and Ge slower than Si in H₂O₂.", "The etchant's parts start together, and the cost of bringing them together from a dilute bath is left out."], "members": [{"member": "Si–H at a corner of a ten-atom cage cut from silicon and capped with H, as on a (111) face", "note": "Associative. Its zero leaves out the coming together of F⁻ and NH₄⁺ from a dilute bath, whose free energy is −6 kJ/mol by ωB97M-V at 1 mol/L, from three waters round each.", "ωB97M-V": 146.1, "PBE0-D3(BJ)": 135.1, "r²SCAN-D4": 129.7, "LC-ωPBE-D3(BJ)": 153.8, "ωB97M-V in C-PCM": 143.0}, {"member": "SiH–H on an edge of a ten-atom cage cut from silicon and capped with H, as on a (100) face", "note": "Direct. Its zero leaves out the coming together of F⁻ and NH₄⁺ from a dilute bath, whose free energy is −6 kJ/mol by ωB97M-V at 1 mol/L, from three waters round each. Its record lists a doubt.", "ωB97M-V": 107.9, "PBE0-D3(BJ)": 101.6, "r²SCAN-D4": 96.9, "LC-ωPBE-D3(BJ)": 113.5, "ωB97M-V in C-PCM": 107.4}, {"member": "Si(OH)–H on an edge of a ten-atom cage cut from silicon and capped with H, as on a (100) face", "note": "Associative. Its zero leaves out the coming together of F⁻ and NH₄⁺ from a dilute bath, whose free energy is −6 kJ/mol by ωB97M-V at 1 mol/L, from three waters round each. Its record lists a doubt.", "ωB97M-V": 85.4, "PBE0-D3(BJ)": 77.3, "r²SCAN-D4": 67.7, "LC-ωPBE-D3(BJ)": 91.7, "ωB97M-V in C-PCM": 79.2}, {"member": "Si–H on the dimer of a nine-atom cage cut from Si(100) and capped with H", "note": "Associative. Its zero leaves out the coming together of F⁻ and NH₄⁺ from a dilute bath, whose free energy is −6 kJ/mol by ωB97M-V at 1 mol/L, from three waters round each.", "ωB97M-V": 133.2, "PBE0-D3(BJ)": 125.2, "r²SCAN-D4": 121.8, "LC-ωPBE-D3(BJ)": 139.6, "ωB97M-V in C-PCM": 126.8}], "agreement": {"margin": 4.0, "all methods": {"on_each_member's_sign": {"agree": 4, "disagree": 0}, "on_each_pair's_order": {"agree": 6, "disagree": 0}}, "PBE0-D3(BJ) against ωB97M-V": {"on_each_member's_sign": {"agree": 4, "disagree": 0}, "on_each_pair's_order": {"agree": 6, "disagree": 0}, "mean_difference": -8.35, "mean_absolute_difference_as_percent_of_the_mean_size": 7.1, "mean_absolute_difference_in_changes_between_members_as_percent_of_their_mean_size": 6.8}, "r²SCAN-D4 against ωB97M-V": {"on_each_member's_sign": {"agree": 4, "disagree": 0}, "on_each_pair's_order": {"agree": 6, "disagree": 0}, "mean_difference": -14.1, "mean_absolute_difference_as_percent_of_the_mean_size": 12.0, "mean_absolute_difference_in_changes_between_members_as_percent_of_their_mean_size": 12.1}, "LC-ωPBE-D3(BJ) against ωB97M-V": {"on_each_member's_sign": {"agree": 4, "disagree": 0}, "on_each_pair's_order": {"agree": 6, "disagree": 0}, "mean_difference": 6.5, "mean_absolute_difference_as_percent_of_the_mean_size": 5.5, "mean_absolute_difference_in_changes_between_members_as_percent_of_their_mean_size": 3.1}, "ωB97M-V in C-PCM against ωB97M-V": {"on_each_member's_sign": {"agree": 4, "disagree": 0}, "on_each_pair's_order": {"agree": 6, "disagree": 0}, "mean_difference": -4.05, "mean_absolute_difference_as_percent_of_the_mean_size": 3.4, "mean_absolute_difference_in_changes_between_members_as_percent_of_their_mean_size": 10.0}}}, {"quantity": "the path's highest free energy above the separate reactants at 25 °C, in kJ/mol", "methods_and_checks": ["Each cluster is a free molecule, whose name gives the bond that breaks after a dash, or as atoms 1 and 2 of its SMILES, and one step's rate isn't a film's etch rate. The functionals' values are def2-TZVPD single points by PySCF 2.15.1, in SMD water unless another continuum is named, on B3LYP-D4's structures, which a learned potential proposed, and with B3LYP-D4's vibrations. Any CCSD(T) is Psi4 1.11's DLPNO, with MP2's correction to the basis limit and ωB97M-V's solvation. The separate reactants are the cluster alone, and the etchant with its waters, each at 1 mol/L but for water, which is pure. Every method's barrier is along the path whose top is the lowest found by ωB97M-V, though it may start from a minimum beside that path, and every method's highest free energy is on that same path, which needn't be the lowest by the other methods. These calculations missed their check against measurements. ωB97M-V's barriers are 13 kJ/mol (17%) off on average for molecules in water, and order 49 of 53 clearly different pairs rightly, but its differences are about as far off as the measured ones are large. Against films' etch rates it's 27 kJ/mol (30%) off for Si, Ge and their compounds, and 44 (54%) too low for metals' oxides. It orders only 24 of 35 clear pairs of films rightly, and wrongly makes nitride faster than silica in dilute HF, and Ge slower than Si in H₂O₂.", "The etchant's parts start together, and the cost of bringing them together from a dilute bath is left out."], "members": [{"member": "Si–H at a corner of a ten-atom cage cut from silicon and capped with H, as on a (111) face", "ωB97M-V": 146.1, "PBE0-D3(BJ)": 135.1, "r²SCAN-D4": 129.7, "LC-ωPBE-D3(BJ)": 153.8, "ωB97M-V in C-PCM": 143.0}, {"member": "SiH–H on an edge of a ten-atom cage cut from silicon and capped with H, as on a (100) face", "ωB97M-V": 107.9, "PBE0-D3(BJ)": 101.6, "r²SCAN-D4": 96.9, "LC-ωPBE-D3(BJ)": 113.5, "ωB97M-V in C-PCM": 107.4}, {"member": "Si(OH)–H on an edge of a ten-atom cage cut from silicon and capped with H, as on a (100) face", "ωB97M-V": 85.4, "PBE0-D3(BJ)": 77.3, "r²SCAN-D4": 67.7, "LC-ωPBE-D3(BJ)": 91.7, "ωB97M-V in C-PCM": 79.2}, {"member": "Si–H on the dimer of a nine-atom cage cut from Si(100) and capped with H", "ωB97M-V": 133.2, "PBE0-D3(BJ)": 125.2, "r²SCAN-D4": 121.8, "LC-ωPBE-D3(BJ)": 139.6, "ωB97M-V in C-PCM": 126.8}], "agreement": {"margin": 4.0, "all methods": {"on_each_member's_sign": {"agree": 4, "disagree": 0}, "on_each_pair's_order": {"agree": 6, "disagree": 0}}, "PBE0-D3(BJ) against ωB97M-V": {"on_each_member's_sign": {"agree": 4, "disagree": 0}, "on_each_pair's_order": {"agree": 6, "disagree": 0}, "mean_difference": -8.35, "mean_absolute_difference_as_percent_of_the_mean_size": 7.1, "mean_absolute_difference_in_changes_between_members_as_percent_of_their_mean_size": 6.8}, "r²SCAN-D4 against ωB97M-V": {"on_each_member's_sign": {"agree": 4, "disagree": 0}, "on_each_pair's_order": {"agree": 6, "disagree": 0}, "mean_difference": -14.1, "mean_absolute_difference_as_percent_of_the_mean_size": 12.0, "mean_absolute_difference_in_changes_between_members_as_percent_of_their_mean_size": 12.1}, "LC-ωPBE-D3(BJ) against ωB97M-V": {"on_each_member's_sign": {"agree": 4, "disagree": 0}, "on_each_pair's_order": {"agree": 6, "disagree": 0}, "mean_difference": 6.5, "mean_absolute_difference_as_percent_of_the_mean_size": 5.5, "mean_absolute_difference_in_changes_between_members_as_percent_of_their_mean_size": 3.1}, "ωB97M-V in C-PCM against ωB97M-V": {"on_each_member's_sign": {"agree": 4, "disagree": 0}, "on_each_pair's_order": {"agree": 6, "disagree": 0}, "mean_difference": -4.05, "mean_absolute_difference_as_percent_of_the_mean_size": 3.4, "mean_absolute_difference_in_changes_between_members_as_percent_of_their_mean_size": 10.0}}}]}